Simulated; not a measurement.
{"material": "C2/m As₂Te₃(001) on Pnnm CaBr₂(100)", "family": "junctions of semiconductors and insulators", "design": {"substrate": "CaBr2", "film": "As2Te3", "fit": 1}, "method": "One abrupt interface between two stoichiometric slabs in vacuum, at 0 K, with the film strained to the substrate. Indices are on the axes of each space group's standard setting. Each crystal was relaxed beforehand in r²SCAN+rVV10 in VASP. The learned potential PET-MAD ranked its faces and endings, and with D3 chose the arrangement, and but for magnetic metals and some other magnets set the film's thinning and inner displacements and each slab's far face, which DFT holds as they are. r²SCAN+rVV10 in our DFT code (PAW, 480 eV, dipole correction) relaxed up to 6 Å on each side of the interface, and the same atoms of each slab alone, for up to three pairs of endings. The values are those of the pair with the highest work of separation less the cost of its two cuts, which is the potential's less what the bare slabs gain in DFT. Band edges are those of the unstrained bulk crystals in HSE06, plus any spin–orbit shift from r²SCAN in VASP, lined up by the atoms' potentials in each slab's middle, and followed to the interface along any field there.", "check_against_measurements": {"summary": "The valence offsets were compared with published measurements on 103 pairs, whatever face was measured, and the conduction offsets on 40, many of them derived from measured gaps. They were 0.91 and 0.93 eV off (root mean square). Half of the valence offsets were within 0.38 eV, but 19 missed by over 1 eV, and the worst by 3.9 eV. Sorted afterwards, those with a face that is said to be made neutral by a partly filled plane, or with a warning of a field, did no better than predicting no change, and those with a gap of over 6 eV were about 1.2 eV off. The work and the dipole are unchecked. About a fifth of the library was added after this comparison: most of its magnets, ordered alloys and semimetals, every crystal of over 24 atoms, and those with Pr, Nd or a noble gas.", "properties": {"valence offset": {"bar": "missed, with a mean error in a change of 0.92 eV, against a bar of 0.35 and 1.76 for predicting no change", "least_change_taken_as_resolved": "0.95 eV"}, "conduction offset": {"bar": "missed, with a mean error in a change of 0.70 eV, against a bar of 0.35 and 1.42 for predicting no change", "least_change_taken_as_resolved": "0.95 eV"}}}, "known_limit": "Our DFT code often warns that a k-mesh, which is shifted off Γ, lacks the crystal's symmetry. For 107 bulk crystals with that warning, the HSE06 gaps were within 0.1 eV of VASP's. Its effect on the slabs is untested.", "warnings": ["Spin–orbit coupling may close or invert As₂Te₃'s gap, which these edges don't allow for, so they may be out by a few tenths of an eV.", "Nothing tests how far the two crystals would react in time, or whether this interface could be grown. Other faces, endings or oxygen contents can give very different values."], "substrate": {"formula": "CaBr2", "space_group": "Pnnm", "lattice_lengths_A": [6.596, 6.896, 4.333], "face": "(100)", "cells_in_the_ending": 1, "outer_planes_before_relaxing": "Br, Ca at 1.5 Å, Br at 3.0 Å", "on_the_relaxed_bare_face": "each element's outermost atom lies at a depth of 0.0 Å for Br and 1.7 Å for Ca", "hse06_gap_eV": 5.89, "r2scan_rvv10_gap_without_spin_orbit_coupling_eV": 5.06, "spin_orbit_coupling_included": true, "bare_ionisation_energy_eV": 8.55, "bare_electron_affinity_eV": 2.66}, "film": {"formula": "As2Te3", "space_group": "C2/m", "lattice_lengths_A": [14.653, 4.022, 10.022], "face": "(001)", "cells_in_the_ending": 1, "outer_planes_before_relaxing": "As, Te at 1.0 Å, Te at 1.5 Å, As at 3.0 Å", "on_the_relaxed_bare_face": "each element's outermost atom lies at a depth of 0.0 Å for As and 0.9 Å for Te", "note": "The lattice lengths are the unstrained crystal's, and the bare levels the strained film's.", "hse06_gap_eV": 0.67, "r2scan_rvv10_gap_without_spin_orbit_coupling_eV": 0.57, "spin_orbit_coupling_included": true, "bare_ionisation_energy_eV": 4.9, "bare_electron_affinity_eV": 4.23}, "fit": "4 cells of As₂Te₃(001) on 4 of CaBr₂(100), with [010] along [01-1], in 119.5 Å² and 192 atoms; the film is strained by +4.5% and −2.9% in the plane and −0.3% along its normal", "values": {"valence_offset_eV": 3.33, "conduction_offset_eV": -1.89, "work_of_separation_J_per_m2": 0.14, "shortest_distance_across_A": 3.5, "interface_dipole_eV": -0.32, "alignment": "straddling (type I), with the lower conduction edge in As₂Te₃ and the higher valence edge in As₂Te₃"}, "standard_errors": {}, "definitions": {"valence_offset_eV": "The film's valence edge less the substrate's.", "conduction_offset_eV": "The film's conduction edge less the substrate's.", "work_of_separation_J_per_m2": "The energy to part the interface into two relaxed slabs, with the film still strained.", "shortest_distance_across_A": "The shortest distance between an atom of the substrate and one of the film.", "interface_dipole_eV": "How far joining raises the film's levels against the substrate's, from where a common vacuum level puts them."}, "search": ["the learned potential PET-MAD, with D3's dispersion, relaxed 32 placings, and has a work of separation of 0.16 J/m² for this one", "CaBr₂ ends, before relaxing and in one cell of its face, in Br, Ca at 1.5 Å, Br at 3.0 Å", "As₂Te₃ ends, before relaxing and in one cell of its face, in As, Te at 1.0 Å, Te at 1.5 Å, As at 3.0 Å"], "other_endings": [], "bonding": "shortest distance across 3.50 Å (As–Br, the film's atom first); contacts within 1.17 times their covalent radii and 0.7 Å of both atoms' shortest: none", "structure": {"cell_A": [[4.333, 6.896, 0.0], [-12.999, 6.896, 0.0], [0.0, 0.0, 64.0]], "symbols": "Br Ca Br Br Ca Br Br Ca Br Br Ca Br Br Ca Br Br Ca Br Br Ca Br Br Ca Br Br Ca Br Br Ca Br Br Ca Br Br Ca Br Br Ca Br Br Ca Br Br Ca Br Br Ca Br Br Ca Br Br Ca Br Br Ca Br Br Ca Br Br Ca Br Br Ca Br Br Ca Br Br Ca Br As Te Te As Te Te As Te Te As As Te Te As Te Te As Te Te As As Te Te As Te Te As Te Te As As Te Te As Te Te As Te Te As As Te Te As Te Te As Te Te As As Te Te As Te Te As Te Te As As Te Te As Te Te As Te Te As As Te Te As Te Te As Te Te As As Te Te As Te Te As Te Te As As Te Te As Te Te As Te Te As As Te Te As Te Te As Te Te As As Te Te As Te Te As Te Te As", "substrate_atoms": 72, "positions_from_the_learned_potential_A": [[-8.67, 9.79, 6.66], [-6.5, 10.27, 8.38], [-8.67, 11.37, 10.02], [-6.5, 7.84, 9.94], [-8.67, 6.87, 11.61], [-6.5, 12.59, 13.1], [-8.67, 9.14, 13.43], [-6.5, 10.34, 14.91], [-8.67, 11.54, 16.4], [-6.5, 8.1, 16.73], [-8.67, 6.9, 18.21], [-6.5, 12.59, 19.7], [-8.67, 9.14, 20.02], [-6.49, 10.33, 21.47], [-8.63, 11.63, 22.86], [-6.5, 8.34, 23.62], [-8.69, 6.82, 24.8], [-10.89, 6.18, 26.47], [-4.33, 9.79, 6.66], [-2.17, 10.27, 8.38], [-4.33, 11.37, 10.02], [-2.17, 7.84, 9.94], [-4.33, 6.87, 11.61], [-6.5, 5.7, 13.1], [-4.33, 9.14, 13.43], [-2.17, 10.34, 14.91], [-8.67, 4.65, 16.4], [-2.17, 8.1, 16.73], [-4.33, 6.9, 18.21], [-6.5, 5.7, 19.7], [-4.33, 9.14, 20.02], [-2.17, 10.34, 21.49], [-8.68, 4.68, 22.96], [-2.16, 8.26, 23.51], [-4.32, 6.8, 24.84], [-6.53, 5.76, 26.29], [-0.0, 2.9, 6.66], [-10.83, 10.27, 8.38], [-0.0, 4.47, 10.02], [-10.83, 7.84, 9.94], [-8.67, 13.76, 11.61], [2.17, 5.7, 13.1], [0.0, 2.25, 13.43], [2.17, 3.45, 14.91], [0.0, 4.65, 16.4], [-10.83, 8.1, 16.73], [0.0, 0.0, 18.21], [2.17, 5.7, 19.7], [0.0, 2.25, 20.02], [2.17, 3.46, 21.47], [-0.02, 4.74, 22.85], [-10.83, 8.24, 23.41], [-8.67, 13.72, 24.75], [2.21, 5.45, 25.97], [-4.33, 2.9, 6.66], [-2.17, 3.38, 8.38], [-4.33, 4.47, 10.02], [2.16, 7.84, 9.94], [-0.0, 6.87, 11.61], [-2.17, 5.7, 13.1], [0.0, 9.14, 13.43], [-2.17, 3.45, 14.91], [-4.33, 4.65, 16.4], [-2.17, 1.2, 16.73], [0.0, 6.9, 18.21], [-2.17, 5.7, 19.7], [0.0, 9.14, 20.02], [-2.18, 3.44, 21.48], [-4.34, 4.73, 22.92], [-2.19, 1.56, 23.74], [0.01, 6.76, 24.81], [-2.15, 5.96, 26.43], [-9.82, 5.23, 57.34], [-4.31, 4.78, 56.44], [-7.81, 6.39, 55.94], [-4.72, 2.57, 54.51], [-6.87, 3.84, 53.39], [-2.76, 3.78, 52.78], [-4.94, 5.04, 51.67], [-7.25, 6.31, 50.21], [-5.28, 2.83, 49.76], [-7.4, 4.03, 48.72], [-2.95, 3.92, 47.47], [-5.06, 5.13, 46.44], [-8.51, 6.82, 45.99], [-5.4, 2.91, 44.52], [-7.59, 4.18, 43.43], [-3.46, 4.15, 42.8], [-5.66, 5.42, 41.71], [-7.96, 6.69, 40.24], [-6.0, 3.21, 39.79], [-8.12, 4.42, 38.76], [-3.67, 4.3, 37.5], [-5.78, 5.51, 36.47], [-3.81, 2.03, 36.03], [-6.12, 3.29, 34.56], [-8.28, 4.57, 33.44], [-4.18, 4.52, 32.84], [-6.33, 5.76, 31.69], [-8.65, 7.11, 30.18], [-2.35, 10.43, 29.82], [-8.76, 4.76, 28.85], [-2.24, 3.51, 57.34], [-9.73, 9.96, 56.44], [-0.22, 4.67, 55.94], [-10.14, 7.74, 54.51], [0.71, 2.11, 53.39], [-8.17, 8.96, 52.78], [-10.36, 10.21, 51.67], [0.34, 4.59, 50.21], [-10.7, 8.0, 49.76], [0.18, 2.31, 48.72], [-8.37, 9.09, 47.47], [-10.48, 10.3, 46.44], [-0.92, 5.1, 45.99], [-10.82, 8.08, 44.52], [-0.01, 2.46, 43.43], [-8.88, 9.33, 42.8], [1.92, 3.7, 41.71], [-0.38, 4.97, 40.24], [-11.42, 8.38, 39.79], [-0.53, 2.69, 38.76], [-9.09, 9.48, 37.5], [1.81, 3.79, 36.47], [-9.22, 7.2, 36.03], [-11.54, 8.46, 34.56], [-0.71, 2.84, 33.47], [-9.6, 9.67, 32.83], [1.24, 4.03, 31.72], [-1.11, 5.41, 30.36], [0.81, 1.86, 29.77], [-1.28, 3.13, 28.92], [-7.65, 8.68, 57.34], [-2.14, 8.23, 56.44], [-5.64, 9.84, 55.94], [-2.55, 6.02, 54.51], [-4.71, 7.29, 53.39], [-0.59, 7.23, 52.78], [-2.77, 8.49, 51.67], [-5.08, 9.76, 50.21], [-3.12, 6.28, 49.76], [-5.23, 7.48, 48.72], [-0.78, 7.37, 47.47], [-2.89, 8.58, 46.44], [-6.34, 10.27, 45.99], [-3.24, 6.35, 44.52], [-5.42, 7.63, 43.43], [-1.3, 7.6, 42.8], [-3.49, 8.87, 41.71], [-5.8, 10.14, 40.24], [-3.84, 6.66, 39.79], [-5.95, 7.86, 38.76], [-1.5, 7.75, 37.5], [-3.61, 8.96, 36.47], [-1.64, 5.48, 36.03], [-3.96, 6.74, 34.56], [-6.12, 8.01, 33.45], [-2.01, 7.94, 32.85], [-4.15, 9.2, 31.71], [-6.47, 10.58, 30.29], [-4.56, 7.02, 29.74], [-6.63, 8.31, 28.84], [-0.07, 6.96, 57.34], [-11.89, 6.51, 56.44], [1.94, 8.12, 55.94], [-7.97, 11.19, 54.51], [2.88, 5.56, 53.39], [-10.34, 5.51, 52.78], [-12.52, 6.76, 51.67], [-1.83, 1.14, 50.21], [-8.53, 11.45, 49.76], [2.35, 5.76, 48.72], [-10.53, 5.65, 47.47], [-12.64, 6.86, 46.44], [-3.09, 1.65, 45.99], [-8.65, 11.53, 44.52], [2.16, 5.91, 43.43], [-11.05, 5.88, 42.8], [-0.24, 0.25, 41.71], [-2.55, 1.52, 40.24], [-9.25, 11.83, 39.79], [1.63, 6.14, 38.76], [-11.25, 6.03, 37.5], [-0.36, 0.34, 36.47], [-7.06, 10.65, 36.03], [-9.37, 11.91, 34.56], [1.46, 6.28, 33.46], [-7.43, 13.12, 32.84], [-0.94, 0.59, 31.72], [-3.26, 1.97, 30.37], [2.97, 5.32, 29.79], [0.86, 6.6, 28.95]], "relaxed_positions_A": [[-8.67, 9.79, 6.66], [-6.5, 10.27, 8.38], [-8.67, 11.37, 10.02], [-6.5, 7.84, 9.94], [-8.67, 6.87, 11.61], [-6.5, 12.59, 13.1], [-8.67, 9.14, 13.43], [-6.5, 10.34, 14.91], [-8.67, 11.54, 16.4], [-6.5, 8.1, 16.73], [-8.67, 6.9, 18.21], [-6.5, 12.59, 19.7], [-8.67, 9.14, 20.02], [-6.49, 10.33, 21.49], [-8.63, 11.67, 22.84], [-6.5, 8.34, 23.61], [-8.69, 6.83, 24.85], [-10.9, 6.12, 26.45], [-4.33, 9.79, 6.66], [-2.17, 10.27, 8.38], [-4.33, 11.37, 10.02], [-2.17, 7.84, 9.94], [-4.33, 6.87, 11.61], [-6.5, 5.7, 13.1], [-4.33, 9.14, 13.43], [-2.17, 10.34, 14.91], [-8.67, 4.65, 16.4], [-2.17, 8.1, 16.73], [-4.33, 6.9, 18.21], [-6.5, 5.7, 19.7], [-4.33, 9.14, 20.02], [-2.17, 10.34, 21.52], [-8.68, 4.72, 22.94], [-2.15, 8.26, 23.53], [-4.33, 6.81, 24.87], [-6.52, 5.7, 26.24], [-0.0, 2.9, 6.66], [-10.83, 10.27, 8.38], [-0.0, 4.47, 10.02], [-10.83, 7.84, 9.94], [-8.67, 13.76, 11.61], [2.17, 5.7, 13.1], [0.0, 2.25, 13.43], [2.17, 3.45, 14.91], [0.0, 4.65, 16.4], [-10.83, 8.1, 16.73], [0.0, 0.0, 18.21], [2.17, 5.7, 19.7], [0.0, 2.25, 20.02], [2.17, 3.46, 21.5], [-0.03, 4.78, 22.84], [-10.83, 8.24, 23.42], [-8.68, 13.73, 24.78], [2.21, 5.38, 25.93], [-4.33, 2.9, 6.66], [-2.17, 3.38, 8.38], [-4.33, 4.47, 10.02], [2.16, 7.84, 9.94], [-0.0, 6.87, 11.61], [-2.17, 5.7, 13.1], [0.0, 9.14, 13.43], [-2.17, 3.45, 14.91], [-4.33, 4.65, 16.4], [-2.17, 1.2, 16.73], [0.0, 6.9, 18.21], [-2.17, 5.7, 19.7], [0.0, 9.14, 20.02], [-2.18, 3.44, 21.51], [-4.34, 4.77, 22.9], [-2.21, 1.54, 23.72], [0.0, 6.76, 24.88], [-2.17, 5.89, 26.41], [-9.88, 5.26, 57.32], [-4.37, 4.81, 56.42], [-7.86, 6.42, 55.92], [-4.78, 2.6, 54.49], [-6.93, 3.86, 53.37], [-2.81, 3.81, 52.76], [-5.0, 5.07, 51.65], [-7.3, 6.34, 50.19], [-5.34, 2.86, 49.74], [-7.45, 4.06, 48.7], [-3.01, 3.95, 47.44], [-5.12, 5.16, 46.42], [-8.56, 6.85, 45.97], [-5.46, 2.93, 44.5], [-7.65, 4.21, 43.41], [-3.52, 4.18, 42.78], [-5.72, 5.45, 41.69], [-8.02, 6.72, 40.22], [-6.06, 3.24, 39.77], [-8.17, 4.44, 38.74], [-3.73, 4.33, 37.48], [-5.83, 5.54, 36.45], [-3.86, 2.06, 36.01], [-6.18, 3.31, 34.54], [-8.3, 4.59, 33.34], [-4.21, 4.51, 32.86], [-6.32, 5.75, 31.66], [-8.62, 7.09, 30.25], [-2.34, 10.42, 29.79], [-8.76, 4.77, 28.87], [-2.29, 3.53, 57.32], [-9.78, 9.98, 56.42], [-0.28, 4.69, 55.92], [-10.19, 7.77, 54.49], [0.65, 2.14, 53.37], [-8.23, 8.98, 52.76], [-10.41, 10.24, 51.65], [0.28, 4.61, 50.19], [-10.76, 8.03, 49.74], [0.13, 2.34, 48.7], [-8.42, 9.12, 47.44], [-10.53, 10.33, 46.42], [-0.98, 5.13, 45.97], [-10.88, 8.1, 44.5], [-0.06, 2.49, 43.41], [-8.94, 9.35, 42.78], [1.87, 3.72, 41.69], [-0.44, 4.99, 40.22], [-11.47, 8.41, 39.77], [-0.59, 2.72, 38.74], [-9.14, 9.5, 37.48], [1.75, 3.82, 36.45], [-9.28, 7.23, 36.01], [-11.6, 8.49, 34.54], [-0.73, 2.87, 33.38], [-9.63, 9.67, 32.85], [1.25, 4.03, 31.68], [-1.08, 5.4, 30.4], [0.83, 1.86, 29.74], [-1.26, 3.13, 28.92], [-7.71, 8.71, 57.32], [-2.2, 8.26, 56.42], [-5.7, 9.87, 55.92], [-2.61, 6.05, 54.49], [-4.76, 7.31, 53.37], [-0.65, 7.26, 52.76], [-2.83, 8.52, 51.65], [-5.14, 9.78, 50.19], [-3.17, 6.3, 49.74], [-5.29, 7.51, 48.7], [-0.84, 7.4, 47.44], [-2.95, 8.61, 46.42], [-6.4, 10.3, 45.97], [-3.29, 6.38, 44.5], [-5.48, 7.66, 43.41], [-1.35, 7.63, 42.78], [-3.55, 8.9, 41.69], [-5.85, 10.16, 40.22], [-3.89, 6.69, 39.77], [-6.01, 7.89, 38.74], [-1.56, 7.78, 37.48], [-3.67, 8.99, 36.45], [-1.7, 5.51, 36.01], [-4.01, 6.76, 34.54], [-6.14, 8.03, 33.35], [-2.04, 7.94, 32.86], [-4.14, 9.19, 31.66], [-6.44, 10.57, 30.33], [-4.54, 7.03, 29.73], [-6.61, 8.31, 28.86], [-0.13, 6.98, 57.32], [-11.95, 6.54, 56.42], [1.88, 8.14, 55.92], [-8.03, 11.22, 54.49], [2.82, 5.59, 53.37], [-10.4, 5.53, 52.76], [-12.58, 6.79, 51.65], [-1.89, 1.16, 50.19], [-8.59, 11.48, 49.74], [2.29, 5.79, 48.7], [-10.59, 5.67, 47.44], [-12.7, 6.88, 46.42], [-3.15, 1.68, 45.97], [-8.71, 11.55, 44.5], [2.1, 5.93, 43.41], [-11.1, 5.9, 42.78], [-0.3, 0.28, 41.69], [-2.6, 1.54, 40.22], [-9.31, 11.86, 39.77], [1.58, 6.17, 38.74], [-11.31, 6.05, 37.48], [-0.42, 0.37, 36.45], [-7.11, 10.68, 36.01], [-9.43, 11.93, 34.54], [1.44, 6.31, 33.36], [-7.46, 13.12, 32.85], [-0.92, 0.58, 31.68], [-3.23, 1.96, 30.42], [3.0, 5.32, 29.77], [0.88, 6.61, 28.95]], "largest_force_eV_per_A": 0.022}, "run_times": ["structure search with the learned potential PET-MAD and D3 (192 atoms): 347 s on 16 vCPUs (AMD EPYC).", "r²SCAN+rVV10 potentials and edges of a bulk crystal in our DFT code, 2 runs (6 to 10 atoms): 4 to 6 s each on 16 vCPUs (AMD EPYC).", "HSE06 band edges of a bulk crystal in our DFT code, 2 runs (6 to 10 atoms): 7 to 19 s each on 16 vCPUs (AMD EPYC).", "r²SCAN+rVV10 relaxation of a slab in our DFT code, 3 runs (72 to 192 atoms): 27 to 1,273 s each on 16 vCPUs (AMD EPYC, Intel Xeon).", "r²SCAN+rVV10 single point of a slab in our DFT code, 3 runs (72 to 192 atoms): 40 to 1,332 s each on 16 vCPUs (AMD EPYC, Intel Xeon)."]}